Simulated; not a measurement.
{"material": "Pm-3m LuPd(100) on Cmce Ba₅Sb₄(001)", "family": "metals on semiconductors and insulators", "design": {"substrate": "Ba5Sb4", "film": "LuPd", "fit": 1}, "method": "One abrupt interface between two stoichiometric slabs in vacuum, at 0 K, with the film strained to the substrate. Indices are on the axes of each space group's standard setting. Each crystal was relaxed beforehand in r²SCAN+rVV10 in VASP. The learned potential PET-MAD ranked its faces and endings, and with D3 chose the arrangement, and but for magnetic metals and some other magnets set the film's thinning and inner displacements and each slab's far face, which DFT holds as they are. r²SCAN+rVV10 in our DFT code (PAW, 480 eV, dipole correction) relaxed up to 6 Å on each side of the interface, and the same atoms of each slab alone, for up to three pairs of endings. The values are those of the pair with the highest work of separation less the cost of its two cuts, which is the potential's less what the bare slabs gain in DFT. Band edges are those of the unstrained bulk crystals in HSE06, plus any spin–orbit shift from r²SCAN in VASP, lined up by the atoms' potentials in each slab's middle, and followed to the interface along any field there.", "check_against_measurements": {"summary": "The barriers were compared with published measurements on 249 pairs, whatever face was measured and with a pair's two barriers related by its measured gap, and were 0.45 eV off for electrons and 0.53 for holes (root mean square), with the largest misses on wide gaps. Their differences between two substrates under one metal beat predicting none, though for electrons only narrowly without the gaps of over 5 eV, but those between two metals on one substrate didn't: they were 0.44 eV off against 0.38, though 70% of those measured at 0.2 eV or more had the right sign. The works were compared with those of 62 pairs, mostly from liquid drops on ceramics or glass and then raised by 28% (the median by which the solid metals' calculated surface energies exceed their liquids' measured surface tensions), and were 0.76 J/m² too high on average, most of all on nitrides, SiC and diamond, and their differences were worse than predicting none (1.04 against 0.54 J/m²). The dipole is unchecked. Where two metals' barriers were calculated to differ by 0.65 eV or more, the measured difference was typically a third of that, so a ranking of metals is the calculation's, and may not hold in real contacts. The 25 electron barriers that were calculated at 0.6 eV or less, with 1.5 eV or more for holes, were 0.5 eV too low on average. About a fifth of the library was added after this comparison: most of its magnets, ordered alloys and semimetals, every crystal of over 24 atoms, and those with Pr, Nd or a noble gas. Eleven electron barriers with those metals, seven of them Cr's, were then 0.77 eV off, or 0.43 without Cr on BN, which was 2.2 eV too low. Three more were stopped unfinished.", "properties": {"electron barrier": {"bar": "missed, with an error in a change of substrate of 0.63 eV, against a bar of 0.40 and 1.31 for predicting no change", "least_change_taken_as_resolved": "0.65 eV"}, "hole barrier": {"bar": "missed, with an error in a change of substrate of 0.80 eV, against a bar of 0.40 and 1.71 for predicting no change", "least_change_taken_as_resolved": "0.8 eV"}}, "failed": {"a barrier's change between two metals on one substrate": "an error of 0.44 eV, against a bar of 0.40 and 0.38 for predicting no change", "work of separation": "an error in a change of 1.04 J/m², against a bar of 0.45 and 0.54 for predicting no change"}}, "known_limit": "Against measurements of liquid metals on crystals with a gap, this method's works of separation did worse than predicting no change. They are those of ideal, clean faces, and can be many times the measured ones, above all on diamond, SiC and nitrides. Where our DFT code holds a lanthanide's 4f shell in the core, it uses pslibrary's PAW files with an added f projector. That projector was set by agreement with VASP, so a repeat in VASP isn't wholly independent. Our DFT code often warns that a k-mesh, which is shifted off Γ, lacks the crystal's symmetry. For 107 bulk crystals with that warning, the HSE06 gaps were within 0.1 eV of VASP's. Its effect on the slabs is untested.", "warnings": ["The 4f electrons of Lu are held in the core, as for a trivalent atom, by pslibrary's PAW files with an added f projector that was set by agreement with VASP.", "Nothing tests how far the two crystals would react in time, or whether this interface could be grown. Other faces, endings or oxygen contents can give very different values."], "caution": "Some of these results are doubtful; see the notes after them.", "substrate": {"formula": "Ba5Sb4", "space_group": "Cmce", "lattice_lengths_A": [17.812, 9.064, 9.107], "face": "(001)", "cells_in_the_ending": 1, "outer_planes_before_relaxing": "Ba₂, Sb at 0.5 Å, BaSb₂ at 1.5 Å, Sb at 2.5 Å", "on_the_relaxed_bare_face": "each element's outermost atom lies at a depth of 0.0 Å for Ba and 0.4 Å for Sb", "hse06_gap_eV": 0.71, "r2scan_rvv10_gap_without_spin_orbit_coupling_eV": 0.46, "spin_orbit_coupling_included": true, "bare_ionisation_energy_eV": 2.46, "bare_electron_affinity_eV": 1.75}, "film": {"formula": "LuPd", "space_group": "Pm-3m", "lattice_lengths_A": [3.395, 3.395, 3.395], "face": "(100)", "cells_in_the_ending": 1, "outer_planes_before_relaxing": "Pd, Lu at 1.7 Å", "on_the_relaxed_bare_face": "each element's outermost atom lies at a depth of 0.0 Å for Pd and 1.3 Å for Lu", "note": "The lattice lengths are the unstrained crystal's, and the bare levels the strained film's.", "bare_work_function_eV": 4.55}, "fit": "14 cells of LuPd(100) on 2 of Ba₅Sb₄(001), with [01-1] along [1-10], in 161.5 Å² and 202 atoms; the film is strained by +4.6% and −4.4% in the plane and +0.4% along its normal", "values": {"electron_barrier_eV": 0.42, "hole_barrier_eV": 0.3, "work_of_separation_J_per_m2": 1.26, "shortest_distance_across_A": 2.68, "interface_dipole_eV": 2.39}, "standard_errors": {"work_of_separation_J_per_m2": 0.01, "electron_barrier_eV": 0.14, "hole_barrier_eV": 0.14, "interface_dipole_eV": 0.28, "shortest_distance_across_A": 0.15}, "definitions": {"electron_barrier_eV": "The substrate's conduction edge less the Fermi level.", "hole_barrier_eV": "The Fermi level less the substrate's valence edge.", "work_of_separation_J_per_m2": "The energy to part the interface into two relaxed slabs, with the film still strained.", "shortest_distance_across_A": "The shortest distance between an atom of the substrate and one of the film.", "interface_dipole_eV": "How far joining raises the film's levels against the substrate's, from where a common vacuum level puts them.", "standard_errors": "Rough allowances for tied endings, a field in a slab, charge in r²SCAN's bands or a semimetal's gap on the k-mesh. They aren't statistical, and leave out the method's own error."}, "search": ["the learned potential PET-MAD, with D3's dispersion, relaxed 32 placings of 2 pairs of endings, and has a work of separation of 1.31 J/m² for this one", "Ba₅Sb₄ ends, before relaxing and in one cell of its face, in Ba₂, Sb at 0.5 Å, BaSb₂ at 1.5 Å, Sb at 2.5 Å", "LuPd ends, before relaxing and in one cell of its face, in Pd, Lu at 1.7 Å"], "other_endings": ["in the same DFT with LuPd ending in Lu, Pd at 1.7 Å, which ranks 0.03 J/m² behind: electron barrier 0.13 eV, hole barrier 0.59 eV, dipole +1.83 eV and work of separation 1.24 J/m², with a bare work function of 3.71 eV for LuPd and Lu–Sb nearest across (its joined cell's furthest atom, of Sb, moved 2.21 Å; less sure, for charge in r²SCAN's own bands, a rearranged joined cell and the start of a reaction or of mixing)", "another pair of endings ties with the first, in this ranking or in the potential's alone, so its values could have come first"], "bonding": "shortest distance across 2.68 Å (Pd–Sb, the film's atom first); contacts within 1.17 times their covalent radii and 0.7 Å of both atoms' shortest: Pd–Sb 8.7 per nm² at 2.68–3.02 Å, Pd–Ba 8.7 per nm² at 2.79–3.68 Å, Lu–Sb 1.2 per nm² at 3.11–3.27 Å, Lu–Ba 0.6 per nm² at 3.69 Å", "structure": {"cell_A": [[4.532, 8.906, 0.0], [-13.596, 8.906, 0.0], [0.0, 0.0, 48.0]], "symbols": "Ba Ba Sb Ba Sb Sb Sb Ba Ba Ba Ba Sb Ba Sb Sb Sb Ba Ba Ba Ba Sb Ba Sb Sb Sb Ba Ba Ba Ba Sb Ba Sb Sb Sb Ba Ba Ba Ba Sb Ba Sb Sb Sb Ba Ba Ba Ba Sb Ba Sb Sb Sb Ba Ba Ba Ba Sb Ba Sb Sb Sb Ba Ba Ba Ba Sb Ba Sb Sb Sb Ba Ba Ba Ba Sb Ba Sb Sb Sb Ba Ba Ba Ba Sb Ba Sb Sb Sb Ba Ba Lu Pd Lu Pd Lu Pd Lu Pd Lu Pd Lu Pd Lu Pd Lu Pd Lu Pd Lu Pd Lu Pd Lu Pd Lu Pd Lu Pd Lu Pd Lu Pd Lu Pd Lu Pd Lu Pd Lu Pd Lu Pd Lu Pd Lu Pd Lu Pd Lu Pd Lu Pd Lu Pd Lu Pd Lu Pd Lu Pd Lu Pd Lu Pd Lu Pd Lu Pd Lu Pd Lu Pd Lu Pd Lu Pd Lu Pd Lu Pd Lu Pd Lu Pd Lu Pd Lu Pd Lu Pd Lu Pd Lu Pd Lu Pd Lu Pd Lu Pd Lu Pd Lu Pd Lu Pd Lu Pd Lu Pd Lu Pd", "substrate_atoms": 90, "positions_from_the_learned_potential_A": [[1.31, 6.17, 6.97], [-7.76, 11.66, 6.98], [-10.0, 8.92, 7.36], [-13.47, 8.91, 8.22], [-0.19, 3.47, 8.24], [-9.26, 14.36, 8.23], [-7.95, 8.91, 9.39], [-10.72, 11.51, 9.82], [-1.65, 6.31, 9.81], [-6.1, 11.47, 11.34], [2.97, 6.34, 11.33], [-12.57, 8.91, 11.78], [-9.06, 8.91, 12.81], [-0.0, 5.37, 12.81], [-9.06, 12.44, 12.81], [-5.56, 8.91, 13.83], [-2.99, 6.3, 14.32], [-12.06, 11.51, 14.32], [1.54, 6.3, 15.85], [-7.52, 11.51, 15.85], [-10.09, 8.91, 16.33], [0.0, 0.0, 17.36], [0.0, 3.54, 17.36], [-9.06, 14.27, 17.36], [-8.04, 8.91, 18.39], [-10.6, 11.51, 18.87], [-1.54, 6.3, 18.87], [-6.07, 11.51, 20.4], [2.99, 6.3, 20.4], [-12.57, 8.91, 20.88], [-9.06, 8.91, 21.91], [-0.0, 5.37, 21.91], [-9.06, 12.44, 21.91], [-5.56, 8.91, 22.94], [-2.97, 6.34, 23.4], [-12.06, 11.53, 23.37], [1.63, 6.57, 24.99], [-7.35, 11.41, 24.8], [-9.93, 8.88, 25.11], [-13.08, 9.08, 26.68], [0.16, 3.63, 26.66], [-9.07, 14.53, 26.52], [-8.08, 8.74, 27.67], [-10.19, 11.54, 27.26], [-1.18, 6.69, 27.41], [-7.75, 6.17, 6.97], [-3.23, 2.75, 6.98], [-0.94, 8.92, 7.36], [-4.41, 8.91, 8.22], [-4.72, 12.37, 8.24], [-4.72, 5.45, 8.23], [1.11, 8.91, 9.39], [-1.66, 11.51, 9.82], [-6.18, 15.21, 9.81], [-1.57, 2.56, 11.34], [-6.1, 6.34, 11.33], [-3.51, 8.91, 11.78], [0.0, 8.91, 12.81], [-4.53, 14.27, 12.81], [-4.53, 3.54, 12.81], [3.51, 8.91, 13.83], [-7.52, 15.21, 14.32], [-2.99, 11.51, 14.32], [-7.52, 6.3, 15.85], [-2.99, 2.6, 15.85], [-1.02, 8.91, 16.33], [-4.53, 8.91, 17.36], [-4.53, 12.44, 17.36], [-4.53, 5.37, 17.36], [1.02, 8.91, 18.39], [-1.54, 11.51, 18.87], [-6.07, 15.21, 18.87], [-1.54, 2.6, 20.4], [-6.07, 6.3, 20.4], [-3.51, 8.91, 20.88], [0.0, 8.91, 21.91], [-4.53, 14.27, 21.91], [-4.53, 3.54, 21.91], [3.51, 8.91, 22.94], [-7.54, 15.27, 23.34], [-3.01, 11.4, 23.31], [-7.27, 6.24, 24.92], [-2.82, 2.48, 25.03], [-1.17, 8.9, 24.97], [-4.63, 8.87, 26.74], [-4.4, 12.24, 26.42], [-4.43, 5.39, 27.12], [1.92, 9.18, 27.96], [-1.39, 11.18, 27.39], [-5.92, 15.03, 27.13], [-3.5, 3.21, 41.03], [-5.61, 4.16, 39.47], [-3.51, 3.21, 37.68], [-5.61, 4.16, 36.0], [-3.51, 3.21, 34.3], [-5.48, 4.16, 32.56], [-3.46, 2.98, 30.74], [-5.52, 4.38, 29.51], [-4.48, 6.39, 41.03], [-6.58, 7.34, 39.47], [-4.48, 6.39, 37.68], [-6.59, 7.34, 36.0], [-4.48, 6.39, 34.3], [-6.56, 7.41, 32.69], [-4.54, 6.54, 30.91], [-6.66, 7.01, 29.21], [-5.45, 9.57, 41.03], [-7.55, 10.52, 39.47], [-5.45, 9.57, 37.68], [-7.56, 10.52, 36.0], [-5.45, 9.57, 34.3], [-7.48, 10.6, 32.57], [-5.45, 9.69, 30.64], [-7.55, 10.9, 29.2], [-1.24, 7.66, 41.03], [-3.35, 8.61, 39.47], [-1.24, 7.67, 37.68], [-3.35, 8.62, 36.0], [-1.24, 7.66, 34.3], [-3.42, 8.68, 32.65], [-1.3, 7.52, 31.11], [-3.1, 8.73, 29.48], [-2.21, 10.84, 41.03], [-4.32, 11.79, 39.47], [-2.21, 10.85, 37.68], [-4.32, 11.8, 36.0], [-2.22, 10.84, 34.3], [-4.41, 11.71, 32.56], [-2.23, 10.88, 30.97], [-4.33, 11.94, 29.26], [-7.71, 5.12, 41.03], [-5.29, 14.98, 39.47], [-7.72, 5.12, 37.68], [-5.29, 14.98, 36.0], [-7.72, 5.12, 34.3], [-5.3, 15.1, 32.65], [-7.66, 5.06, 31.05], [-5.15, 15.14, 29.79], [-8.68, 8.3, 41.03], [-10.79, 9.25, 39.47], [-8.69, 8.3, 37.68], [-10.79, 9.25, 36.0], [-8.69, 8.3, 34.3], [-10.86, 9.24, 32.51], [-8.48, 8.41, 30.89], [-10.66, 9.07, 29.39], [-9.65, 11.48, 41.03], [-11.76, 12.43, 39.47], [-9.66, 11.48, 37.68], [-11.76, 12.43, 36.0], [-9.66, 11.48, 34.3], [-11.88, 12.28, 32.52], [-9.7, 11.44, 30.88], [1.48, 3.69, 29.23], [-6.42, 12.75, 41.03], [-8.53, 13.7, 39.47], [-6.42, 12.75, 37.68], [-8.53, 13.71, 36.0], [-6.42, 12.75, 34.3], [-8.53, 13.7, 32.61], [-6.44, 12.87, 30.87], [-8.58, 13.69, 29.25], [-7.39, 15.93, 41.03], [-9.5, 16.88, 39.47], [-7.39, 15.94, 37.68], [-9.5, 16.89, 36.0], [-7.39, 15.93, 34.3], [-9.45, 16.91, 32.72], [-7.61, 16.01, 30.77], [-9.81, 16.18, 28.9], [-12.89, 10.21, 41.03], [-1.4, 2.25, 39.47], [-12.89, 10.21, 37.68], [-1.41, 2.25, 36.0], [-12.9, 10.21, 34.3], [-1.36, 2.21, 32.61], [0.63, 1.36, 30.59], [-1.24, 2.53, 28.88], [-0.27, 4.48, 41.03], [-2.38, 5.43, 39.47], [-0.27, 4.48, 37.68], [-2.38, 5.44, 36.0], [-0.27, 4.48, 34.3], [-2.52, 5.26, 32.54], [-0.39, 4.47, 30.89], [-2.73, 5.23, 29.42], [-10.63, 14.66, 41.03], [0.86, 6.71, 39.47], [-10.63, 14.66, 37.68], [0.86, 6.71, 36.0], [-10.63, 14.66, 34.3], [0.92, 6.72, 32.65], [-10.66, 14.48, 30.91], [0.96, 6.74, 29.52], [2.0, 8.93, 41.03], [-0.11, 9.89, 39.47], [2.0, 8.94, 37.68], [-0.11, 9.89, 36.0], [1.99, 8.93, 34.3], [-0.09, 9.84, 32.61], [2.19, 8.81, 30.96], [-0.17, 9.49, 29.64]], "relaxed_positions_A": [[1.31, 6.17, 6.97], [-7.76, 11.66, 6.98], [-10.0, 8.92, 7.36], [-13.47, 8.91, 8.22], [-0.19, 3.47, 8.24], [-9.26, 14.36, 8.23], [-7.95, 8.91, 9.39], [-10.72, 11.51, 9.82], [-1.65, 6.31, 9.81], [-6.1, 11.47, 11.34], [2.97, 6.34, 11.33], [-12.57, 8.91, 11.78], [-9.06, 8.91, 12.81], [0.0, 5.37, 12.81], [-9.06, 12.44, 12.81], [-5.56, 8.91, 13.83], [-2.99, 6.3, 14.32], [-12.06, 11.51, 14.32], [1.54, 6.3, 15.85], [-7.52, 11.51, 15.85], [-10.09, 8.91, 16.33], [0.0, 0.0, 17.36], [0.0, 3.54, 17.36], [-9.06, 14.27, 17.36], [-8.04, 8.91, 18.39], [-10.6, 11.51, 18.87], [-1.54, 6.3, 18.87], [-6.07, 11.51, 20.4], [2.99, 6.3, 20.4], [-12.57, 8.91, 20.88], [-9.06, 8.91, 21.91], [0.0, 5.37, 21.91], [-9.06, 12.44, 21.91], [-5.56, 8.91, 22.94], [-2.99, 6.34, 23.41], [-12.05, 11.5, 23.38], [1.61, 6.56, 24.99], [-7.36, 11.36, 24.82], [-10.03, 8.89, 25.05], [-13.06, 9.1, 26.76], [0.09, 3.64, 26.97], [-9.13, 14.53, 26.56], [-8.11, 8.65, 27.76], [-10.17, 11.52, 27.28], [-1.22, 6.77, 27.47], [-7.75, 6.17, 6.97], [-3.23, 2.75, 6.98], [-0.94, 8.92, 7.36], [-4.41, 8.91, 8.22], [-4.72, 12.37, 8.24], [-4.72, 5.45, 8.23], [1.11, 8.91, 9.39], [-1.66, 11.51, 9.82], [-6.18, 15.21, 9.81], [-1.57, 2.56, 11.34], [-6.1, 6.34, 11.33], [-3.51, 8.91, 11.78], [0.0, 8.91, 12.81], [-4.53, 14.27, 12.81], [-4.53, 3.54, 12.81], [3.51, 8.91, 13.83], [-7.52, 15.21, 14.32], [-2.99, 11.51, 14.32], [-7.52, 6.3, 15.85], [-2.99, 2.6, 15.85], [-1.02, 8.91, 16.33], [-4.53, 8.91, 17.36], [-4.53, 12.44, 17.36], [-4.53, 5.37, 17.36], [1.02, 8.91, 18.39], [-1.54, 11.51, 18.87], [-6.07, 15.21, 18.87], [-1.54, 2.6, 20.4], [-6.07, 6.3, 20.4], [-3.51, 8.91, 20.88], [0.0, 8.91, 21.91], [-4.53, 14.27, 21.91], [-4.53, 3.54, 21.91], [3.51, 8.91, 22.94], [-7.55, 15.29, 23.35], [-3.01, 11.42, 23.35], [-7.33, 6.28, 24.98], [-2.81, 2.48, 25.06], [-1.17, 8.93, 24.96], [-4.65, 8.84, 26.82], [-4.43, 12.22, 26.51], [-4.39, 5.34, 27.01], [1.88, 8.98, 27.83], [-1.39, 11.2, 27.41], [-5.99, 15.02, 27.12], [-3.46, 3.22, 41.01], [-5.57, 4.17, 39.45], [-3.47, 3.22, 37.67], [-5.57, 4.17, 35.99], [-3.47, 3.22, 34.29], [-5.48, 4.24, 32.56], [-3.49, 3.05, 30.86], [-5.46, 4.44, 29.48], [-4.43, 6.4, 41.01], [-6.54, 7.35, 39.45], [-4.44, 6.4, 37.67], [-6.54, 7.35, 35.99], [-4.44, 6.4, 34.29], [-6.49, 7.33, 32.61], [-4.38, 6.51, 30.84], [-6.61, 7.09, 29.34], [-5.41, 9.58, 41.01], [-7.51, 10.53, 39.45], [-5.41, 9.58, 37.67], [-7.52, 10.53, 35.99], [-5.41, 9.58, 34.29], [-7.42, 10.67, 32.55], [-5.41, 9.68, 30.74], [-7.57, 10.79, 29.32], [-1.2, 7.67, 41.01], [-3.31, 8.62, 39.45], [-1.2, 7.68, 37.67], [-3.31, 8.63, 35.99], [-1.2, 7.67, 34.29], [-3.35, 8.68, 32.65], [-1.21, 7.6, 31.06], [-3.09, 8.82, 29.53], [-2.17, 10.85, 41.01], [-4.28, 11.8, 39.45], [-2.17, 10.86, 37.67], [-4.28, 11.81, 35.99], [-2.17, 10.85, 34.29], [-4.37, 11.76, 32.54], [-2.18, 10.91, 31.0], [-4.28, 11.88, 29.31], [-7.67, 5.13, 41.01], [-5.25, 14.98, 39.45], [-7.67, 5.13, 37.67], [-5.25, 14.99, 35.99], [-7.68, 5.13, 34.29], [-5.27, 15.08, 32.61], [-7.64, 5.08, 30.97], [-5.06, 15.26, 29.74], [-8.64, 8.31, 41.01], [-10.75, 9.26, 39.45], [-8.65, 8.31, 37.67], [-10.75, 9.26, 35.99], [-8.65, 8.31, 34.29], [-10.81, 9.22, 32.55], [-8.48, 8.43, 31.0], [-10.57, 9.13, 29.46], [-9.61, 11.49, 41.01], [-11.72, 12.44, 39.45], [-9.62, 11.49, 37.67], [-11.72, 12.44, 35.99], [-9.62, 11.49, 34.29], [-11.82, 12.36, 32.53], [-9.64, 11.47, 30.93], [1.56, 3.6, 29.38], [-6.38, 12.76, 41.01], [-8.48, 13.71, 39.45], [-6.38, 12.76, 37.67], [-8.49, 13.72, 35.99], [-6.38, 12.76, 34.29], [-8.47, 13.73, 32.56], [-6.36, 12.88, 30.82], [-8.54, 13.68, 29.28], [-7.35, 15.94, 41.01], [-9.46, 16.89, 39.45], [-7.35, 15.95, 37.67], [-9.46, 16.9, 35.99], [-7.35, 15.94, 34.29], [-9.41, 16.9, 32.69], [-7.54, 15.99, 30.76], [-9.79, 16.12, 28.88], [-12.85, 10.22, 41.01], [-1.36, 2.26, 39.45], [-12.85, 10.22, 37.67], [-1.37, 2.26, 35.99], [-12.86, 10.22, 34.29], [-1.32, 2.24, 32.55], [0.73, 1.35, 30.74], [-1.32, 2.27, 29.14], [-0.23, 4.49, 41.01], [-2.33, 5.44, 39.45], [-0.23, 4.49, 37.67], [-2.34, 5.44, 35.99], [-0.23, 4.49, 34.29], [-2.44, 5.32, 32.56], [-0.36, 4.49, 30.87], [-2.66, 5.07, 29.37], [-10.59, 14.67, 41.01], [0.9, 6.72, 39.45], [-10.59, 14.67, 37.67], [0.9, 6.72, 35.99], [-10.59, 14.67, 34.29], [0.94, 6.7, 32.6], [-10.62, 14.51, 30.9], [1.01, 6.78, 29.55], [2.04, 8.94, 41.01], [-0.07, 9.9, 39.45], [2.04, 8.95, 37.67], [-0.07, 9.9, 35.99], [2.03, 8.94, 34.29], [-0.05, 9.82, 32.61], [2.24, 8.85, 30.91], [-0.04, 9.58, 29.67]], "largest_force_eV_per_A": 0.05}, "notes_on_the_results": {"warnings": ["The crystals have begun to react or mix, and the values include that. These atoms have lost at least half of their shortest bonds to their own crystal, and are bonded to the other: 1 Sb of Ba₅Sb₄ (from Sb to Pd)."]}, "run_times": ["structure search with the learned potential PET-MAD and D3 (202 atoms): 432 s on 16 vCPUs (AMD EPYC).", "r²SCAN+rVV10 potentials and edges of a bulk crystal in our DFT code (18 atoms): 13 s on 16 vCPUs (AMD EPYC).", "HSE06 band edges of a bulk crystal in our DFT code (18 atoms): 25 s on 16 vCPUs (AMD EPYC).", "r²SCAN+rVV10 relaxation of a slab in our DFT code, 3 runs (202 atoms): 2,843 to 5,974 s each on 60 vCPUs (AMD EPYC, Intel Xeon).", "r²SCAN+rVV10 single point of a slab in our DFT code, 2 runs (202 atoms): 1,835 to 1,877 s each on 60 vCPUs (AMD EPYC).", "r²SCAN+rVV10 relaxation of a slab in our DFT code (90 atoms): 230 s on 16 vCPUs (Intel Xeon).", "r²SCAN+rVV10 single point of a slab in our DFT code (90 atoms): 168 s on 16 vCPUs (Intel Xeon).", "r²SCAN+rVV10 relaxation of a slab in our DFT code, 2 runs (112 atoms): 1,974 to 3,126 s each on 16 vCPUs (Intel Xeon).", "r²SCAN+rVV10 single point of a slab in our DFT code, 2 runs (112 atoms): 877 to 1,767 s each on 16 vCPUs (Intel Xeon)."]}